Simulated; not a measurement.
{"material": "Fm-3m SrF₂(111) on Fm-3m CaSe(100)", "family": "junctions of semiconductors and insulators", "design": {"substrate": "CaSe", "film": "SrF2", "fit": 1}, "method": "One abrupt interface between two stoichiometric slabs in vacuum, at 0 K, with the film strained to the substrate. Indices are on the axes of each space group's standard setting. Each crystal was relaxed beforehand in r²SCAN+rVV10 in VASP. The learned potential PET-MAD ranked its faces and endings, and with D3 chose the arrangement, and but for magnetic metals and some other magnets set the film's thinning and inner displacements and each slab's far face, which DFT holds as they are. r²SCAN+rVV10 in our DFT code (PAW, 480 eV, dipole correction) relaxed up to 6 Å on each side of the interface, and the same atoms of each slab alone, for up to three pairs of endings. The values are those of the pair with the highest work of separation less the cost of its two cuts, which is the potential's less what the bare slabs gain in DFT. Band edges are those of the unstrained bulk crystals in HSE06, plus any spin–orbit shift from r²SCAN in VASP, lined up by the atoms' potentials in each slab's middle, and followed to the interface along any field there.", "check_against_measurements": {"summary": "The valence offsets were compared with published measurements on 103 pairs, whatever face was measured, and the conduction offsets on 40, many of them derived from measured gaps. They were 0.91 and 0.93 eV off (root mean square). Half of the valence offsets were within 0.38 eV, but 19 missed by over 1 eV, and the worst by 3.9 eV. Sorted afterwards, those with a face that is said to be made neutral by a partly filled plane, or with a warning of a field, did no better than predicting no change, and those with a gap of over 6 eV were about 1.2 eV off. The work and the dipole are unchecked. About a fifth of the library was added after this comparison: most of its magnets, ordered alloys and semimetals, every crystal of over 24 atoms, and those with Pr, Nd or a noble gas.", "properties": {"valence offset": {"bar": "missed, with a mean error in a change of 0.92 eV, against a bar of 0.35 and 1.76 for predicting no change", "least_change_taken_as_resolved": "0.95 eV"}, "conduction offset": {"bar": "missed, with a mean error in a change of 0.70 eV, against a bar of 0.35 and 1.42 for predicting no change", "least_change_taken_as_resolved": "0.95 eV"}}}, "known_limit": "Our DFT code often warns that a k-mesh, which is shifted off Γ, lacks the crystal's symmetry. For 107 bulk crystals with that warning, the HSE06 gaps were within 0.1 eV of VASP's. Its effect on the slabs is untested.", "warnings": ["Nothing tests how far the two crystals would react in time, or whether this interface could be grown. Other faces, endings or oxygen contents can give very different values."], "substrate": {"formula": "CaSe", "space_group": "Fm-3m", "lattice_lengths_A": [5.92, 5.92, 5.92], "face": "(100)", "cells_in_the_ending": 1, "outer_planes_before_relaxing": "CaSe, CaSe at 3.0 Å", "on_the_relaxed_bare_face": "each element's outermost atom lies at a depth of 0.0 Å for Se and 0.1 Å for Ca", "hse06_gap_eV": 2.85, "r2scan_rvv10_gap_without_spin_orbit_coupling_eV": 2.46, "spin_orbit_coupling_included": true, "bare_ionisation_energy_eV": 5.03, "bare_electron_affinity_eV": 2.18}, "film": {"formula": "SrF2", "space_group": "Fm-3m", "lattice_lengths_A": [5.774, 5.774, 5.774], "face": "(111)", "cells_in_the_ending": 1, "outer_planes_before_relaxing": "F, Sr at 0.8 Å, F at 1.7 Å", "on_the_relaxed_bare_face": "each element's outermost atom lies at a depth of 0.0 Å for F and 0.8 Å for Sr", "note": "The lattice lengths are the unstrained crystal's, and the bare levels the strained film's.", "hse06_gap_eV": 9.07, "r2scan_rvv10_gap_without_spin_orbit_coupling_eV": 7.5, "spin_orbit_coupling_included": true, "bare_ionisation_energy_eV": 9.43, "bare_electron_affinity_eV": 0.36}, "fit": "6 cells of SrF₂(111) on 5 of CaSe(100), with [10-1] along [011], in 87.6 Å² and 178 atoms; the film is strained by +2.5% and −1.3% in the plane and −0.4% along its normal", "values": {"valence_offset_eV": -5.17, "conduction_offset_eV": 1.05, "work_of_separation_J_per_m2": 0.47, "shortest_distance_across_A": 2.25, "interface_dipole_eV": -0.77, "alignment": "straddling (type I), with the lower conduction edge in CaSe and the higher valence edge in CaSe"}, "standard_errors": {}, "definitions": {"valence_offset_eV": "The film's valence edge less the substrate's.", "conduction_offset_eV": "The film's conduction edge less the substrate's.", "work_of_separation_J_per_m2": "The energy to part the interface into two relaxed slabs, with the film still strained.", "shortest_distance_across_A": "The shortest distance between an atom of the substrate and one of the film.", "interface_dipole_eV": "How far joining raises the film's levels against the substrate's, from where a common vacuum level puts them."}, "search": ["the learned potential PET-MAD, with D3's dispersion, relaxed 32 placings, and has a work of separation of 0.55 J/m² for this one", "CaSe ends, before relaxing and in one cell of its face, in CaSe, CaSe at 3.0 Å", "SrF₂ ends, before relaxing and in one cell of its face, in F, Sr at 0.8 Å, F at 1.7 Å"], "other_endings": [], "bonding": "shortest distance across 2.25 Å (F–Ca, the film's atom first); contacts within 1.17 times their covalent radii and 0.7 Å of both atoms' shortest: F–Ca 5.7 per nm² at 2.25–2.44 Å, Sr–Se 4.6 per nm² at 3.30–3.48 Å", "structure": {"cell_A": [[4.186, 0.0, 0.0], [0.0, 20.932, 0.0], [0.0, 0.0, 51.84]], "symbols": "Ca Se Ca Se Ca Se Ca Se Ca Se Ca Se Ca Se Ca Se Ca Se Ca Se Ca Se Ca Se Ca Se Ca Se Ca Se Ca Se Ca Se Ca Se Ca Se Ca Se Ca Se Ca Se Ca Se Ca Se Ca Se Ca Se Ca Se Ca Se Ca Se Ca Se Ca Se Ca Se Ca Se Ca Se Ca Se F Sr F F Sr F F Sr F F Sr F F Sr F F Sr F F Sr F F Sr F F Sr F F Sr F F Sr F F Sr F F Sr F F Sr F F Sr F F Sr F F Sr F F Sr F F Sr F F Sr F F Sr F F Sr F F Sr F F Sr F F Sr F F Sr F F Sr F F Sr F F Sr F F Sr F F Sr F F Sr F F Sr F F Sr F F Sr F F Sr F", "substrate_atoms": 70, "positions_from_the_learned_potential_A": [[0.0, 20.93, 6.81], [2.09, 2.09, 6.69], [2.09, 2.09, 9.66], [4.18, 20.93, 9.7], [0.0, 0.0, 12.64], [2.09, 2.09, 12.64], [2.09, 2.09, 15.6], [0.0, 0.0, 15.6], [0.0, 0.0, 18.56], [2.09, 2.09, 18.56], [2.09, 2.08, 21.51], [4.18, 0.01, 21.47], [0.04, 20.93, 24.41], [2.08, 2.04, 24.46], [0.0, 4.19, 6.81], [2.09, 6.28, 6.69], [2.09, 6.28, 9.66], [4.18, 4.19, 9.7], [0.0, 4.19, 12.64], [2.09, 6.28, 12.64], [2.09, 6.28, 15.6], [0.0, 4.19, 15.6], [0.0, 4.19, 18.56], [2.09, 6.28, 18.56], [2.1, 6.26, 21.55], [4.18, 4.16, 21.49], [4.08, 4.08, 24.42], [2.13, 6.16, 24.51], [0.0, 8.37, 6.81], [2.09, 10.46, 6.69], [2.09, 10.47, 9.66], [4.18, 8.37, 9.7], [0.0, 8.37, 12.64], [2.09, 10.47, 12.64], [2.09, 10.47, 15.6], [0.0, 8.37, 15.6], [0.0, 8.37, 18.56], [2.09, 10.47, 18.56], [2.1, 10.46, 21.6], [0.01, 8.35, 21.54], [0.14, 8.28, 24.52], [2.08, 10.46, 24.56], [0.0, 12.56, 6.81], [2.09, 14.65, 6.69], [2.09, 14.65, 9.66], [4.18, 12.56, 9.7], [0.0, 12.56, 12.64], [2.09, 14.65, 12.64], [2.09, 14.65, 15.6], [0.0, 12.56, 15.6], [0.0, 12.56, 18.56], [2.09, 14.65, 18.56], [2.1, 14.68, 21.54], [0.0, 12.57, 21.52], [0.0, 12.68, 24.5], [2.13, 14.79, 24.45], [0.0, 16.74, 6.81], [2.09, 18.84, 6.69], [2.09, 18.84, 9.66], [4.18, 16.74, 9.7], [0.0, 16.75, 12.64], [2.09, 18.84, 12.64], [2.09, 18.84, 15.6], [0.0, 16.75, 15.6], [0.0, 16.75, 18.56], [2.09, 18.84, 18.56], [2.08, 18.85, 21.51], [4.18, 16.78, 21.46], [4.15, 16.84, 24.4], [2.06, 18.91, 24.45], [0.97, 4.87, 45.15], [3.06, 3.71, 44.34], [0.97, 2.56, 43.51], [3.06, 3.68, 41.87], [0.96, 2.53, 41.04], [0.96, 4.88, 40.21], [0.96, 2.52, 38.54], [0.96, 4.86, 37.72], [3.06, 3.71, 36.89], [0.96, 4.84, 35.22], [3.06, 3.7, 34.4], [0.96, 2.55, 33.57], [3.06, 3.68, 31.9], [0.97, 2.54, 31.07], [1.01, 4.89, 30.17], [1.0, 2.6, 28.46], [1.1, 5.03, 27.71], [3.44, 3.88, 26.72], [3.06, 1.38, 45.15], [0.97, 0.22, 44.34], [3.06, 20.01, 43.51], [0.96, 0.19, 41.87], [3.05, 19.98, 41.04], [3.06, 1.39, 40.21], [3.06, 19.96, 38.54], [3.06, 1.37, 37.72], [0.96, 0.22, 36.89], [3.06, 1.35, 35.22], [0.96, 0.21, 34.4], [3.06, 19.99, 33.57], [0.96, 0.19, 31.9], [3.05, 19.97, 31.06], [3.07, 1.39, 30.13], [3.02, 19.93, 28.44], [3.02, 1.49, 27.65], [0.61, 0.14, 26.69], [0.97, 18.82, 45.15], [3.06, 17.66, 44.34], [0.97, 16.52, 43.51], [3.06, 17.63, 41.87], [0.96, 16.49, 41.04], [0.96, 18.83, 40.21], [0.96, 16.47, 38.54], [0.96, 18.81, 37.72], [3.06, 17.67, 36.89], [0.96, 18.8, 35.22], [3.06, 17.65, 34.4], [0.96, 16.5, 33.57], [3.06, 17.63, 31.9], [1.0, 16.47, 31.07], [0.95, 18.82, 30.14], [1.13, 16.34, 28.47], [0.99, 18.8, 27.66], [3.65, 17.27, 26.6], [3.06, 15.33, 45.15], [0.97, 14.17, 44.34], [3.06, 13.03, 43.51], [0.96, 14.15, 41.87], [3.05, 13.0, 41.04], [3.06, 15.34, 40.21], [3.06, 12.98, 38.54], [3.06, 15.32, 37.72], [0.96, 14.18, 36.89], [3.06, 15.31, 35.22], [0.96, 14.16, 34.4], [3.06, 13.02, 33.57], [0.96, 14.14, 31.9], [3.04, 13.01, 31.15], [3.13, 15.39, 30.22], [2.89, 13.06, 28.73], [3.17, 15.19, 27.72], [0.32, 13.47, 26.6], [0.97, 11.84, 45.15], [3.06, 10.69, 44.34], [0.97, 9.54, 43.51], [3.06, 10.66, 41.87], [0.96, 9.51, 41.04], [0.96, 11.85, 40.21], [0.96, 9.49, 38.54], [0.96, 11.84, 37.72], [3.06, 10.69, 36.89], [0.96, 11.82, 35.22], [3.06, 10.67, 34.4], [0.96, 9.53, 33.57], [3.06, 10.66, 31.9], [0.93, 9.51, 31.17], [0.93, 11.84, 30.37], [0.85, 9.37, 28.77], [0.98, 11.68, 27.99], [3.08, 10.68, 27.48], [3.06, 8.35, 45.15], [0.97, 7.2, 44.34], [3.06, 6.05, 43.51], [0.96, 7.17, 41.87], [3.05, 6.02, 41.04], [3.06, 8.36, 40.21], [3.06, 6.0, 38.54], [3.06, 8.35, 37.72], [0.96, 7.2, 36.89], [3.06, 8.33, 35.22], [0.96, 7.18, 34.4], [3.06, 6.04, 33.57], [0.96, 7.17, 31.9], [3.08, 6.03, 31.12], [3.0, 8.33, 30.33], [3.13, 6.04, 28.56], [2.87, 8.41, 27.9], [0.63, 7.6, 26.75]], "relaxed_positions_A": [[0.0, 20.93, 6.81], [2.09, 2.09, 6.69], [2.09, 2.09, 9.66], [4.18, 20.93, 9.7], [0.0, 0.0, 12.64], [2.09, 2.09, 12.64], [2.09, 2.09, 15.6], [0.0, 0.0, 15.6], [0.0, 0.0, 18.56], [2.09, 2.09, 18.56], [2.09, 2.08, 21.49], [4.18, 0.01, 21.48], [0.05, 20.94, 24.39], [2.08, 2.04, 24.47], [0.0, 4.19, 6.81], [2.09, 6.28, 6.69], [2.09, 6.28, 9.66], [4.18, 4.19, 9.7], [0.0, 4.19, 12.64], [2.09, 6.28, 12.64], [2.09, 6.28, 15.6], [0.0, 4.19, 15.6], [0.0, 4.19, 18.56], [2.09, 6.28, 18.56], [2.1, 6.26, 21.53], [4.19, 4.16, 21.49], [4.09, 4.07, 24.39], [2.14, 6.14, 24.5], [0.0, 8.37, 6.81], [2.09, 10.46, 6.69], [2.09, 10.47, 9.66], [4.18, 8.37, 9.7], [0.0, 8.37, 12.64], [2.09, 10.47, 12.64], [2.09, 10.47, 15.6], [0.0, 8.37, 15.6], [0.0, 8.37, 18.56], [2.09, 10.47, 18.56], [2.1, 10.46, 21.6], [0.01, 8.35, 21.55], [0.15, 8.25, 24.5], [2.1, 10.44, 24.62], [0.0, 12.56, 6.81], [2.09, 14.65, 6.69], [2.09, 14.65, 9.66], [4.18, 12.56, 9.7], [0.0, 12.56, 12.64], [2.09, 14.65, 12.64], [2.09, 14.65, 15.6], [0.0, 12.56, 15.6], [0.0, 12.56, 18.56], [2.09, 14.65, 18.56], [2.1, 14.68, 21.53], [0.0, 12.57, 21.54], [-0.0, 12.68, 24.48], [2.11, 14.81, 24.47], [0.0, 16.74, 6.81], [2.09, 18.84, 6.69], [2.09, 18.84, 9.66], [4.18, 16.74, 9.7], [0.0, 16.75, 12.64], [2.09, 18.84, 12.64], [2.09, 18.84, 15.6], [0.0, 16.75, 15.6], [0.0, 16.75, 18.56], [2.09, 18.84, 18.56], [2.08, 18.86, 21.49], [4.18, 16.78, 21.47], [4.13, 16.87, 24.38], [2.05, 18.93, 24.46], [0.97, 4.86, 45.11], [3.06, 3.71, 44.31], [0.97, 2.56, 43.48], [3.06, 3.68, 41.84], [0.96, 2.53, 41.01], [0.96, 4.87, 40.18], [0.96, 2.51, 38.51], [0.96, 4.86, 37.68], [3.06, 3.71, 36.86], [0.96, 4.84, 35.19], [3.06, 3.69, 34.36], [0.96, 2.55, 33.54], [3.06, 3.68, 31.87], [0.96, 2.54, 31.0], [1.0, 4.89, 30.15], [0.99, 2.6, 28.45], [1.11, 5.04, 27.64], [3.42, 3.87, 26.73], [3.06, 1.37, 45.11], [0.96, 0.22, 44.31], [3.06, 20.0, 43.48], [0.96, 0.19, 41.84], [3.05, 19.97, 41.01], [3.06, 1.38, 40.18], [3.06, 19.96, 38.51], [3.06, 1.37, 37.68], [0.96, 0.22, 36.86], [3.06, 1.35, 35.19], [0.96, 0.2, 34.36], [3.06, 19.99, 33.54], [0.96, 0.19, 31.87], [3.06, 19.96, 30.99], [3.06, 1.39, 30.11], [3.04, 19.91, 28.44], [2.99, 1.49, 27.59], [0.62, 0.14, 26.71], [0.97, 18.82, 45.11], [3.06, 17.66, 44.31], [0.97, 16.51, 43.48], [3.06, 17.63, 41.84], [0.96, 16.49, 41.01], [0.96, 18.83, 40.18], [0.96, 16.47, 38.51], [0.96, 18.81, 37.68], [3.06, 17.66, 36.86], [0.96, 18.79, 35.19], [3.06, 17.65, 34.36], [0.96, 16.5, 33.54], [3.06, 17.63, 31.87], [1.0, 16.47, 31.01], [0.96, 18.81, 30.12], [1.12, 16.33, 28.46], [1.03, 18.8, 27.6], [3.63, 17.29, 26.61], [3.06, 15.33, 45.11], [0.96, 14.17, 44.31], [3.06, 13.03, 43.48], [0.96, 14.14, 41.84], [3.05, 13.0, 41.01], [3.06, 15.34, 40.18], [3.06, 12.98, 38.51], [3.06, 15.32, 37.68], [0.96, 14.18, 36.86], [3.06, 15.31, 35.19], [0.96, 14.16, 34.36], [3.06, 13.01, 33.54], [0.96, 14.14, 31.87], [3.04, 13.01, 31.09], [3.13, 15.38, 30.2], [2.83, 13.09, 28.71], [3.15, 15.18, 27.65], [0.27, 13.44, 26.58], [0.97, 11.84, 45.11], [3.06, 10.68, 44.31], [0.97, 9.54, 43.48], [3.06, 10.65, 41.84], [0.96, 9.51, 41.01], [0.96, 11.85, 40.18], [0.96, 9.49, 38.51], [0.96, 11.83, 37.68], [3.06, 10.69, 36.86], [0.96, 11.82, 35.19], [3.06, 10.67, 34.36], [0.96, 9.52, 33.54], [3.06, 10.65, 31.87], [0.93, 9.5, 31.11], [0.92, 11.83, 30.35], [0.86, 9.32, 28.74], [0.98, 11.66, 27.94], [3.07, 10.67, 27.63], [3.06, 8.35, 45.11], [0.96, 7.19, 44.31], [3.06, 6.05, 43.48], [0.96, 7.17, 41.84], [3.05, 6.02, 41.01], [3.06, 8.36, 40.18], [3.06, 6.0, 38.51], [3.06, 8.35, 37.68], [0.96, 7.2, 36.86], [3.06, 8.33, 35.19], [0.96, 7.18, 34.36], [3.06, 6.04, 33.54], [0.96, 7.17, 31.87], [3.08, 6.02, 31.06], [3.0, 8.32, 30.31], [3.13, 6.03, 28.56], [2.86, 8.38, 27.85], [0.65, 7.53, 26.76]], "largest_force_eV_per_A": 0.007}, "run_times": ["structure search with the learned potential PET-MAD and D3 (178 atoms): 260 s on 16 vCPUs (AMD EPYC).", "r²SCAN+rVV10 potentials and edges of a bulk crystal in our DFT code, 2 runs (2 to 3 atoms): 8 to 9 s each on 16 vCPUs (AMD EPYC, Intel Xeon).", "HSE06 band edges of a bulk crystal in our DFT code, 2 runs (2 to 3 atoms): 5 to 9 s each on 16 vCPUs (AMD EPYC, Intel Xeon).", "r²SCAN+rVV10 relaxation of a slab in our DFT code, 3 runs (70 to 178 atoms): 52 to 1,548 s each on 16 vCPUs (AMD EPYC).", "r²SCAN+rVV10 single point of a slab in our DFT code, 3 runs (70 to 178 atoms): 63 to 963 s each on 16 vCPUs (AMD EPYC, Intel Xeon)."]}